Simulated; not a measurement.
{"material": "P2₁/m ZrS₃(001) on Ia-3 Ho₂O₃(110)", "family": "junctions of semiconductors and insulators", "design": {"substrate": "Ho2O3", "film": "ZrS3", "fit": 1}, "method": "One abrupt interface between two stoichiometric slabs in vacuum, at 0 K, with the film strained to the substrate. Indices are on the axes of each space group's standard setting. Each crystal was relaxed beforehand in r²SCAN+rVV10 in VASP. The learned potential PET-MAD ranked its faces and endings, and with D3 chose the arrangement, and but for magnetic metals and some other magnets set the film's thinning and inner displacements and each slab's far face, which DFT holds as they are. r²SCAN+rVV10 in our DFT code (PAW, 480 eV, dipole correction) relaxed up to 6 Å on each side of the interface, and the same atoms of each slab alone, for up to three pairs of endings. The values are those of the pair with the highest work of separation less the cost of its two cuts, which is the potential's less what the bare slabs gain in DFT. Band edges are those of the unstrained bulk crystals in HSE06, plus any spin–orbit shift from r²SCAN in VASP, lined up by the atoms' potentials in each slab's middle, and followed to the interface along any field there.", "check_against_measurements": {"summary": "The valence offsets were compared with published measurements on 103 pairs, whatever face was measured, and the conduction offsets on 40, many of them derived from measured gaps. They were 0.91 and 0.93 eV off (root mean square). Half of the valence offsets were within 0.38 eV, but 19 missed by over 1 eV, and the worst by 3.9 eV. Sorted afterwards, those with a face that is said to be made neutral by a partly filled plane, or with a warning of a field, did no better than predicting no change, and those with a gap of over 6 eV were about 1.2 eV off. The work and the dipole are unchecked. About a fifth of the library was added after this comparison: most of its magnets, ordered alloys and semimetals, every crystal of over 24 atoms, and those with Pr, Nd or a noble gas.", "properties": {"valence offset": {"bar": "missed, with a mean error in a change of 0.92 eV, against a bar of 0.35 and 1.76 for predicting no change", "least_change_taken_as_resolved": "0.95 eV"}, "conduction offset": {"bar": "missed, with a mean error in a change of 0.70 eV, against a bar of 0.35 and 1.42 for predicting no change", "least_change_taken_as_resolved": "0.95 eV"}}}, "known_limit": "Where our DFT code holds a lanthanide's 4f shell in the core, it uses pslibrary's PAW files with an added f projector. That projector was set by agreement with VASP, so a repeat in VASP isn't wholly independent.", "warnings": ["The 4f electrons of Ho are held in the core, as for a trivalent atom, by pslibrary's PAW files with an added f projector that was set by agreement with VASP.", "Only those faces of Ho₂O₃ that have small cells were tried, so it may have one of lower energy.", "Nothing tests how far the two crystals would react in time, or whether this interface could be grown. Other faces, endings or oxygen contents can give very different values."], "substrate": {"formula": "Ho2O3", "space_group": "Ia-3", "lattice_lengths_A": [10.5, 10.5, 10.5], "face": "(110)", "cells_in_the_ending": 1, "outer_planes_before_relaxing": "Ho₃O₃, HoO₃ at 0.4 Å, HoO₃ at 1.9 Å, Ho₃O₂ at 2.2 Å", "on_the_relaxed_bare_face": "each element's outermost atom lies at a depth of 0.0 Å for O and 0.1 Å for Ho", "hse06_gap_eV": 5.54, "r2scan_rvv10_gap_without_spin_orbit_coupling_eV": 4.48, "spin_orbit_coupling_included": true, "bare_ionisation_energy_eV": 5.9, "bare_electron_affinity_eV": 0.37}, "film": {"formula": "ZrS3", "space_group": "P2_1/m", "lattice_lengths_A": [5.143, 3.637, 9.022], "face": "(001)", "cells_in_the_ending": 1, "outer_planes_before_relaxing": "S₂, Zr at 1.6 Å, S at 2.5 Å", "on_the_relaxed_bare_face": "each element's outermost atom lies at a depth of 0.0 Å for S and 1.6 Å for Zr", "note": "The lattice lengths are the unstrained crystal's, and the bare levels the strained film's.", "hse06_gap_eV": 1.97, "r2scan_rvv10_gap_without_spin_orbit_coupling_eV": 1.43, "spin_orbit_coupling_included": true, "bare_ionisation_energy_eV": 6.67, "bare_electron_affinity_eV": 4.7}, "fit": "4 cells of ZrS₃(001) on 1 of Ho₂O₃(110), with [1-20] along [1-1-1], in 78.0 Å² and 196 atoms; the film is strained by +2.1% and +2.1% in the plane and −1.1% along its normal", "values": {"valence_offset_eV": -0.73, "conduction_offset_eV": -4.3, "work_of_separation_J_per_m2": 0.51, "shortest_distance_across_A": 2.98, "interface_dipole_eV": 0.04, "alignment": "staggered (type II), with the lower conduction edge in ZrS₃ and the higher valence edge in Ho₂O₃"}, "standard_errors": {"work_of_separation_J_per_m2": 0.01, "valence_offset_eV": 0.04, "conduction_offset_eV": 0.04, "interface_dipole_eV": 0.07, "shortest_distance_across_A": 0.05}, "definitions": {"valence_offset_eV": "The film's valence edge less the substrate's.", "conduction_offset_eV": "The film's conduction edge less the substrate's.", "work_of_separation_J_per_m2": "The energy to part the interface into two relaxed slabs, with the film still strained.", "shortest_distance_across_A": "The shortest distance between an atom of the substrate and one of the film.", "interface_dipole_eV": "How far joining raises the film's levels against the substrate's, from where a common vacuum level puts them.", "standard_errors": "Rough allowances for tied endings, a field in a slab, charge in r²SCAN's bands or a semimetal's gap on the k-mesh. They aren't statistical, and leave out the method's own error."}, "search": ["the learned potential PET-MAD, with D3's dispersion, relaxed 32 placings of 2 pairs of endings, and has a work of separation of 0.71 J/m² for this one", "Ho₂O₃ ends, before relaxing and in one cell of its face, in Ho₃O₃, HoO₃ at 0.4 Å, HoO₃ at 1.9 Å, Ho₃O₂ at 2.2 Å", "ZrS₃ ends, before relaxing and in one cell of its face, in S₂, Zr at 1.6 Å, S at 2.5 Å", "the potential has no spin, and was given Y in place of Ho"], "other_endings": ["in the same DFT with Ho₂O₃ ending in HoO₃, Ho₃O₂ at 0.4 Å, O at 0.6 Å, Ho₃O₃ at 2.1 Å, which ranks 0.01 J/m² behind: valence offset −0.65 eV, conduction offset −4.22 eV, dipole −0.09 eV and work of separation 0.50 J/m², with a bare ionisation energy of 6.11 eV for Ho₂O₃ and S–O nearest across (its joined cell's furthest atom, of O, moved 0.30 Å)", "another pair of endings ties with the first, in this ranking or in the potential's alone, so its values could have come first"], "bonding": "shortest distance across 2.98 Å (S–Ho, the film's atom first); contacts within 1.17 times their covalent radii and 0.7 Å of both atoms' shortest: S–Ho 9.0 per nm² at 2.98–3.26 Å", "structure": {"cell_A": [[9.093, 0.0, 0.0], [-3.031, 8.573, 0.0], [0.0, 0.0, 57.6]], "symbols": "O Ho O O Ho Ho O O Ho O Ho O O O Ho Ho O O O Ho O Ho O O Ho Ho O O Ho O Ho O O O Ho Ho O O O Ho O Ho O O Ho Ho O O Ho O Ho O O O Ho Ho O O O Ho O Ho O O Ho Ho O O Ho O Ho O O O Ho Ho O O O Ho O Ho O O Ho Ho O O Ho O Ho O O O Ho Ho O O O Ho S S Zr S S Zr S S S S Zr S S Zr S S S S Zr S S Zr S S S S Zr S S Zr S S S S Zr S S Zr S S S S Zr S S Zr S S S S Zr S S Zr S S S S Zr S S Zr S S S S Zr S S Zr S S S S Zr S S Zr S S S S Zr S S Zr S S S S Zr S S Zr S S", "substrate_atoms": 100, "positions_from_the_learned_potential_A": [[0.84, 4.23, 7.13], [4.29, 0.21, 7.31], [3.81, 2.33, 7.19], [6.61, 5.89, 7.34], [1.52, 2.2, 7.49], [4.58, 6.48, 7.53], [2.43, 6.91, 7.37], [-0.67, 1.92, 7.7], [-1.25, 4.13, 7.68], [2.26, 0.01, 7.74], [1.71, 5.3, 8.85], [5.21, 7.76, 9.1], [5.2, 0.79, 9.15], [4.01, 5.18, 9.13], [4.37, 2.97, 9.24], [-1.7, 7.21, 9.17], [6.55, 3.36, 9.39], [2.05, 3.07, 9.42], [-0.47, 5.35, 9.39], [7.42, 1.24, 9.5], [-0.73, 8.48, 10.81], [4.34, 6.56, 10.93], [2.03, 6.37, 10.88], [-0.46, 2.29, 11.08], [-1.5, 4.3, 11.15], [1.51, 8.57, 11.16], [6.54, 6.29, 11.22], [4.03, 2.21, 11.37], [1.72, 2.02, 11.38], [6.8, 0.07, 11.48], [-1.32, 7.36, 12.79], [6.53, 3.21, 12.86], [4.02, 5.54, 12.87], [-0.47, 5.21, 12.95], [1.71, 5.64, 13.03], [7.77, 1.35, 13.03], [2.04, 3.44, 13.11], [0.85, 7.78, 13.19], [0.85, 0.8, 13.2], [4.35, 3.35, 13.27], [3.88, 8.57, 14.57], [7.38, 4.43, 14.65], [-2.31, 6.67, 14.65], [3.75, 1.82, 14.8], [4.55, 6.43, 14.89], [1.52, 2.14, 14.89], [-0.72, 2.46, 14.97], [2.31, 6.19, 15.12], [1.71, 8.43, 15.13], [5.21, 4.29, 15.21], [7.77, 0.93, 16.5], [2.18, 3.49, 16.58], [-0.85, 5.08, 16.59], [0.99, 0.85, 16.66], [-1.71, 7.22, 16.74], [4.35, 2.94, 16.74], [0.47, 7.65, 16.82], [5.07, 7.32, 16.9], [5.59, 1.08, 16.91], [1.32, 5.5, 16.98], [5.34, 4.2, 18.28], [1.32, 2.28, 18.36], [8.1, 2.1, 18.37], [2.56, 6.57, 18.51], [4.55, -0.0, 18.6], [-1.52, 4.29, 18.6], [3.5, 2.0, 18.69], [-2.04, 6.47, 18.83], [4.74, 6.29, 18.84], [0.72, 4.37, 18.92], [4.75, 3.09, 20.27], [0.46, 7.49, 20.29], [1.0, 1.24, 20.31], [5.6, 0.92, 20.38], [7.78, 1.36, 20.49], [1.72, 5.62, 20.51], [5.08, 7.72, 20.53], [6.93, 3.53, 20.64], [3.88, 5.1, 20.62], [-1.73, 7.63, 20.72], [0.87, 4.26, 22.05], [4.36, 0.11, 22.13], [3.75, 2.34, 22.09], [6.77, 6.13, 22.3], [1.5, 2.13, 22.41], [4.52, 6.43, 22.46], [2.29, 6.72, 22.43], [8.34, 1.88, 22.59], [-1.34, 4.16, 22.73], [-0.85, 8.54, 22.71], [1.73, 5.12, 23.97], [5.29, 7.84, 24.06], [5.19, 0.77, 24.03], [3.95, 5.0, 23.95], [4.3, 2.9, 24.19], [-1.72, 7.22, 24.15], [6.5, 3.23, 24.22], [2.05, 2.97, 24.34], [-0.39, 5.56, 24.31], [7.24, 1.15, 24.34], [4.78, 0.35, 50.47], [6.62, 2.95, 50.46], [5.7, 4.87, 48.92], [4.19, 2.72, 48.02], [7.22, 3.8, 47.07], [5.71, 1.65, 46.18], [4.79, 3.58, 44.65], [3.6, 1.89, 44.62], [7.12, 3.66, 41.62], [5.93, 1.97, 41.6], [5.02, 3.9, 40.06], [3.5, 1.75, 39.18], [6.53, 2.83, 38.22], [5.02, 0.68, 37.34], [4.1, 2.6, 35.8], [5.95, 5.2, 35.78], [6.43, 2.69, 32.78], [5.25, 1.0, 32.75], [4.33, 2.93, 31.22], [5.85, 5.08, 30.33], [5.85, 1.85, 29.37], [7.35, 4.01, 28.5], [3.43, 1.63, 26.97], [5.23, 4.22, 26.99], [4.78, 6.78, 50.47], [0.56, 0.8, 50.46], [-0.36, 2.72, 48.92], [7.22, 0.58, 48.02], [1.16, 1.65, 47.07], [5.71, 8.08, 46.18], [7.82, 1.43, 44.65], [3.6, 8.32, 44.62], [1.06, 1.52, 41.62], [5.93, 8.4, 41.6], [8.05, 1.75, 40.06], [3.5, 8.18, 39.18], [0.47, 0.68, 38.22], [5.02, 7.11, 37.34], [7.14, 0.46, 35.8], [-0.12, 3.06, 35.78], [0.37, 0.55, 32.78], [5.25, 7.43, 32.75], [7.36, 0.78, 31.22], [-0.22, 2.92, 30.33], [5.85, 8.28, 29.36], [1.3, 1.87, 28.51], [3.43, 8.09, 26.99], [8.31, 2.09, 26.95], [1.75, 2.49, 50.47], [3.59, 5.09, 50.46], [2.67, 7.01, 48.92], [1.16, 4.86, 48.02], [4.19, 5.94, 47.07], [2.67, 3.79, 46.18], [1.76, 5.72, 44.65], [0.57, 4.03, 44.62], [4.09, 5.81, 41.62], [2.9, 4.12, 41.6], [1.99, 6.04, 40.06], [0.47, 3.9, 39.18], [3.5, 4.97, 38.22], [1.99, 2.82, 37.34], [1.07, 4.75, 35.8], [2.91, 7.35, 35.78], [3.4, 4.84, 32.78], [2.21, 3.14, 32.75], [1.3, 5.07, 31.22], [2.81, 7.21, 30.32], [2.81, 4.0, 29.37], [4.34, 6.15, 28.5], [0.37, 3.79, 26.98], [2.24, 6.41, 26.87], [-1.28, 4.63, 50.47], [0.56, 7.23, 50.46], [2.67, 0.58, 48.92], [-1.87, 7.01, 48.02], [1.16, 8.08, 47.07], [-0.36, 5.94, 46.18], [-1.27, 7.86, 44.65], [6.63, 6.18, 44.62], [1.06, 7.95, 41.62], [-0.13, 6.26, 41.6], [-1.04, 8.18, 40.06], [6.53, 6.04, 39.18], [0.47, 7.11, 38.22], [-1.04, 4.97, 37.34], [-1.96, 6.89, 35.8], [2.91, 0.92, 35.78], [0.37, 6.98, 32.78], [-0.82, 5.29, 32.75], [-1.73, 7.21, 31.22], [2.82, 0.78, 30.32], [-0.21, 6.14, 29.36], [1.3, 8.27, 28.5], [6.42, 5.89, 26.91], [-0.81, 8.54, 26.89]], "relaxed_positions_A": [[0.84, 4.23, 7.13], [4.29, 0.21, 7.31], [3.81, 2.33, 7.19], [6.61, 5.89, 7.34], [1.52, 2.2, 7.49], [4.58, 6.48, 7.53], [2.43, 6.91, 7.37], [-0.67, 1.92, 7.7], [-1.25, 4.13, 7.68], [2.26, 0.01, 7.74], [1.71, 5.3, 8.85], [5.21, 7.76, 9.1], [5.2, 0.79, 9.15], [4.01, 5.18, 9.13], [4.37, 2.97, 9.24], [-1.7, 7.21, 9.17], [6.55, 3.36, 9.39], [2.05, 3.07, 9.42], [-0.47, 5.35, 9.39], [7.42, 1.24, 9.5], [-0.73, 8.48, 10.81], [4.34, 6.56, 10.93], [2.03, 6.37, 10.88], [-0.46, 2.29, 11.08], [-1.5, 4.3, 11.15], [1.51, 8.57, 11.16], [6.54, 6.29, 11.22], [4.03, 2.21, 11.37], [1.72, 2.02, 11.38], [6.8, 0.07, 11.48], [-1.32, 7.36, 12.79], [6.53, 3.21, 12.86], [4.02, 5.54, 12.87], [-0.47, 5.21, 12.95], [1.71, 5.64, 13.03], [7.77, 1.35, 13.03], [2.04, 3.44, 13.11], [0.85, 7.78, 13.19], [0.85, 0.8, 13.2], [4.35, 3.35, 13.27], [3.88, 8.57, 14.57], [7.38, 4.43, 14.65], [-2.31, 6.67, 14.65], [3.75, 1.82, 14.8], [4.55, 6.43, 14.89], [1.52, 2.14, 14.89], [-0.72, 2.46, 14.97], [2.31, 6.19, 15.12], [1.71, 8.43, 15.13], [5.21, 4.29, 15.21], [7.77, 0.93, 16.5], [2.18, 3.49, 16.58], [-0.85, 5.08, 16.59], [0.99, 0.85, 16.66], [-1.71, 7.22, 16.74], [4.35, 2.94, 16.74], [0.47, 7.65, 16.82], [5.07, 7.32, 16.9], [5.59, 1.08, 16.91], [1.32, 5.5, 16.98], [5.34, 4.2, 18.28], [1.32, 2.28, 18.36], [8.1, 2.1, 18.37], [2.56, 6.57, 18.51], [4.55, 0.0, 18.6], [-1.52, 4.29, 18.6], [3.5, 2.0, 18.69], [-2.04, 6.47, 18.83], [4.74, 6.29, 18.84], [0.72, 4.37, 18.92], [4.75, 3.09, 20.21], [0.46, 7.48, 20.28], [0.99, 1.23, 20.3], [5.59, 0.92, 20.38], [7.77, 1.35, 20.44], [1.73, 5.63, 20.45], [5.07, 7.73, 20.53], [6.93, 3.52, 20.63], [3.89, 5.09, 20.62], [-1.74, 7.64, 20.67], [0.87, 4.25, 22.01], [4.34, 0.1, 22.06], [3.73, 2.34, 22.03], [6.77, 6.13, 22.26], [1.5, 2.11, 22.34], [4.5, 6.44, 22.4], [2.28, 6.73, 22.38], [8.34, 1.89, 22.53], [-1.34, 4.15, 22.65], [-0.85, 8.55, 22.67], [1.72, 5.1, 23.85], [5.29, 7.84, 24.02], [5.21, 0.78, 23.96], [3.95, 5.01, 23.9], [4.3, 2.91, 24.05], [-1.73, 7.2, 24.03], [6.52, 3.24, 24.17], [2.06, 2.96, 24.29], [-0.39, 5.55, 24.26], [7.24, 1.16, 24.23], [4.79, 0.36, 50.37], [6.63, 2.96, 50.35], [5.71, 4.88, 48.81], [4.2, 2.73, 47.92], [7.23, 3.81, 46.97], [5.72, 1.66, 46.08], [4.8, 3.59, 44.54], [3.61, 1.9, 44.52], [7.13, 3.67, 41.52], [5.94, 1.98, 41.49], [5.03, 3.91, 39.96], [3.51, 1.76, 39.08], [6.54, 2.84, 38.11], [5.03, 0.69, 37.23], [4.11, 2.62, 35.7], [5.96, 5.22, 35.67], [6.44, 2.7, 32.67], [5.26, 1.01, 32.65], [4.34, 2.94, 31.11], [5.86, 5.09, 30.24], [5.86, 1.87, 29.27], [7.36, 4.01, 28.39], [3.45, 1.64, 26.88], [5.24, 4.23, 26.88], [4.79, 6.79, 50.37], [0.57, 0.82, 50.35], [-0.35, 2.73, 48.81], [7.23, 0.59, 47.92], [1.17, 1.66, 46.97], [5.72, 8.09, 46.08], [7.83, 1.44, 44.54], [3.61, 8.33, 44.52], [1.07, 1.53, 41.52], [5.94, 8.41, 41.49], [8.06, 1.77, 39.96], [3.51, 8.19, 39.08], [0.48, 0.69, 38.11], [5.03, 7.12, 37.23], [7.15, 0.47, 35.7], [-0.11, 3.07, 35.67], [0.38, 0.56, 32.67], [5.26, 7.44, 32.65], [7.37, 0.79, 31.11], [-0.21, 2.93, 30.24], [5.86, 8.3, 29.26], [1.32, 1.88, 28.4], [3.45, 8.1, 26.89], [8.33, 2.1, 26.84], [1.76, 2.5, 50.37], [3.6, 5.1, 50.35], [2.68, 7.02, 48.81], [1.17, 4.87, 47.92], [4.2, 5.95, 46.97], [2.68, 3.8, 46.08], [1.77, 5.73, 44.54], [0.58, 4.04, 44.52], [4.1, 5.82, 41.52], [2.91, 4.13, 41.49], [2.0, 6.05, 39.96], [0.48, 3.91, 39.08], [3.51, 4.98, 38.11], [2.0, 2.83, 37.23], [1.08, 4.76, 35.7], [2.92, 7.36, 35.67], [3.41, 4.85, 32.67], [2.23, 3.15, 32.65], [1.31, 5.08, 31.11], [2.82, 7.22, 30.24], [2.83, 4.01, 29.27], [4.35, 6.15, 28.39], [0.39, 3.81, 26.89], [2.24, 6.42, 26.77], [-1.27, 4.64, 50.37], [0.57, 7.25, 50.35], [2.68, 0.59, 48.81], [-1.86, 7.02, 47.92], [1.17, 8.09, 46.97], [-0.35, 5.95, 46.08], [-1.26, 7.87, 44.54], [6.64, 6.19, 44.52], [1.07, 7.96, 41.52], [-0.12, 6.27, 41.49], [-1.03, 8.2, 39.96], [6.54, 6.05, 39.08], [0.48, 7.12, 38.11], [-1.03, 4.98, 37.23], [-1.95, 6.9, 35.7], [2.92, 0.93, 35.67], [0.38, 6.99, 32.67], [-0.81, 5.3, 32.65], [-1.72, 7.22, 31.11], [2.83, 0.79, 30.24], [-0.21, 6.15, 29.26], [1.31, 8.28, 28.39], [6.44, 5.91, 26.83], [-0.8, 8.55, 26.8]], "largest_force_eV_per_A": 0.017}, "run_times": ["structure search with the learned potential PET-MAD and D3 (196 atoms): 358 s on 16 vCPUs (AMD EPYC).", "r²SCAN+rVV10 potentials and edges of a bulk crystal in our DFT code, 2 runs (8 to 40 atoms): 8 to 13 s each on 16 vCPUs (AMD EPYC, Intel Xeon).", "HSE06 band edges of a bulk crystal in our DFT code (40 atoms): 229 s on 60 vCPUs (Intel Xeon).", "HSE06 band edges of a bulk crystal in our DFT code (8 atoms): 9 s on 16 vCPUs (AMD EPYC).", "r²SCAN+rVV10 relaxation of a slab in our DFT code, 5 runs (96 to 196 atoms): 67 to 975 s each on 16 vCPUs (AMD EPYC, Intel Xeon).", "r²SCAN+rVV10 single point of a slab in our DFT code, 2 runs (196 atoms): 853 to 869 s each on 60 vCPUs (AMD EPYC, Intel Xeon).", "r²SCAN+rVV10 single point of a slab in our DFT code, 3 runs (96 to 100 atoms): 62 to 110 s each on 16 vCPUs (AMD EPYC)."]}